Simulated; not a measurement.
{"formula": "Ba2Ni5Ge3", "space_group": "Ibam", "property": "Bader charges", "method": {"name": "r²SCAN, with Bader's analysis of the density", "program": "our DFT code", "known_error": "In our tests on over 100 crystals, our DFT code's and VASP's mean charges of an element differed by 0.01 e in the median, and by about 0.3 e at most, in perchlorates, where our DFT code's match a calculation with all the electrons."}, "notes": ["Sites are numbered by element in the order of the structure's list, and are given only where an element's atoms differ by 0.05 e or more.", "A Bader charge is not an oxidation state: in a salt it's usually smaller, and in an alloy it also counts how the atoms share the space.", "Our own script averages the atoms' charges, and gives any maximum of the density on a bond between two like atoms of a non-metal or metalloid to those atoms.", "Electrons between the atoms, as in an electride, count as an atom's unless the density has a maximum there."], "caution": "The crystal's structure or ground state is in some doubt; see the notes after the results.", "structure": {"cell": {"a": 11.387, "b": 9.643, "c": 7.915}, "sites": [["Ba", "8j", 0.2432, 0.3813, 0], ["Ni", "4a", 0, 0, 0.25], ["Ni", "8g", 0, 0.2513, 0.25], ["Ni", "8j", 0.0404, 0.6206, 0], ["Ge", "4b", 0.5, 0, 0.25], ["Ge", "8j", 0.0339, 0.1359, 0]], "relaxed_in": "r²SCAN", "starting_structure": "a guess, made by putting other elements into a known structure and scaling its cell"}, "values": {"mean_charges_e": {"Ba": 1.3, "Ni": -0.31, "Ge": -0.35}, "charges_of_unlike_sites_e": {"Ni1": -0.28, "Ni2": -0.29, "Ni3": -0.35}, "mean_basin_volumes_Å3": {"Ba": 30.8, "Ni": 17.8, "Ge": 22.2}}, "ground_state": {"method": "r²SCAN", "program": "our DFT code", "energy_above_hull_meV_per_atom": 135, "magnetic_order": "none"}, "notes_on_the_results": {"notes": ["The remaining notes are on the crystal's structure and ground state.", "The crystal's relaxation moved far from the starting structure."]}, "run_times": {"this_property": ["Our DFT code, r²SCAN single point with Bader charges (20 atoms, 256 k-points): 59 s on 16 vCPUs (Intel Xeon)."]}}